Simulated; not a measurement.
{"material": "Cmce Ba₂PdF₆(100) on Amm2 BaTiO₃(100)", "family": "junctions of semiconductors and insulators", "design": {"substrate": "BaTiO3 Amm2", "film": "Ba2PdF6", "fit": 1}, "method": "One abrupt interface between two stoichiometric slabs in vacuum, at 0 K, with the film strained to the substrate. Indices are on the axes of each space group's standard setting. Each crystal was relaxed beforehand in r²SCAN+rVV10 in VASP. The learned potential PET-MAD ranked its faces and endings, and with D3 chose the arrangement, and but for magnetic metals and some other magnets set the film's thinning and inner displacements and each slab's far face, which DFT holds as they are. r²SCAN+rVV10 in our DFT code (PAW, 480 eV, dipole correction) relaxed up to 6 Å on each side of the interface, and the same atoms of each slab alone, for up to three pairs of endings. The values are those of the pair with the highest work of separation less the cost of its two cuts, which is the potential's less what the bare slabs gain in DFT. Band edges are those of the unstrained bulk crystals in HSE06, plus any spin–orbit shift from r²SCAN in VASP, lined up by the atoms' potentials in each slab's middle, and followed to the interface along any field there.", "check_against_measurements": {"summary": "The valence offsets were compared with published measurements on 103 pairs, whatever face was measured, and the conduction offsets on 40, many of them derived from measured gaps. They were 0.91 and 0.93 eV off (root mean square). Half of the valence offsets were within 0.38 eV, but 19 missed by over 1 eV, and the worst by 3.9 eV. Sorted afterwards, those with a face that is said to be made neutral by a partly filled plane, or with a warning of a field, did no better than predicting no change, and those with a gap of over 6 eV were about 1.2 eV off. The work and the dipole are unchecked. About a fifth of the library was added after this comparison: most of its magnets, ordered alloys and semimetals, every crystal of over 24 atoms, and those with Pr, Nd or a noble gas.", "properties": {"valence offset": {"bar": "missed, with a mean error in a change of 0.92 eV, against a bar of 0.35 and 1.76 for predicting no change", "least_change_taken_as_resolved": "0.95 eV"}, "conduction offset": {"bar": "missed, with a mean error in a change of 0.70 eV, against a bar of 0.35 and 1.42 for predicting no change", "least_change_taken_as_resolved": "0.95 eV"}}}, "known_limit": "Our DFT code often warns that a k-mesh, which is shifted off Γ, lacks the crystal's symmetry. For 107 bulk crystals with that warning, the HSE06 gaps were within 0.1 eV of VASP's. Its effect on the slabs is untested.", "warnings": ["Nothing tests how far the two crystals would react in time, or whether this interface could be grown. Other faces, endings or oxygen contents can give very different values."], "caution": "Some of these results are doubtful; see the notes after them.", "substrate": {"formula": "BaTiO3", "space_group": "Amm2", "lattice_lengths_A": [3.972, 5.668, 5.683], "face": "(100)", "cells_in_the_ending": 1, "outer_planes_before_relaxing": "TiO₂, BaO at 2.0 Å", "on_the_relaxed_bare_face": "each element's outermost atom lies at a depth of 0.0 Å for O, 0.1 Å for Ti and 1.9 Å for Ba", "hse06_gap_eV": 3.52, "r2scan_rvv10_gap_without_spin_orbit_coupling_eV": 2.44, "spin_orbit_coupling_included": true, "bare_ionisation_energy_eV": 7.51, "bare_electron_affinity_eV": 4.0}, "film": {"formula": "Ba2PdF6", "space_group": "Cmce", "lattice_lengths_A": [17.05, 6.141, 6.14], "face": "(100)", "cells_in_the_ending": 1, "outer_planes_before_relaxing": "F₂, Ba₂ at 1.5 Å, F₄ at 2.9 Å (the cut goes through a plane of F₄, and leaves it partly filled, with F₂)", "on_the_relaxed_bare_face": "each element's outermost atom lies at a depth of 0.0 Å for F, 0.6 Å for Ba and 3.7 Å for Pd", "note": "The lattice lengths are the unstrained crystal's, and the bare levels the strained film's.", "hse06_gap_eV": 4.02, "r2scan_rvv10_gap_without_spin_orbit_coupling_eV": 2.19, "spin_orbit_coupling_included": true, "bare_ionisation_energy_eV": 6.69, "bare_electron_affinity_eV": 2.67}, "fit": "2 cells of Ba₂PdF₆(100) on 5 of BaTiO₃(100), with [011] along [031], in 80.5 Å² and 233 atoms; the film is strained by +3.5% and +3.2% in the plane and −3.5% along its normal", "values": {"valence_offset_eV": 0.35, "conduction_offset_eV": 0.86, "work_of_separation_J_per_m2": 1.56, "shortest_distance_across_A": 1.94, "interface_dipole_eV": -0.47, "alignment": "staggered (type II), with the lower conduction edge in BaTiO₃ and the higher valence edge in Ba₂PdF₆"}, "standard_errors": {}, "definitions": {"valence_offset_eV": "The film's valence edge less the substrate's.", "conduction_offset_eV": "The film's conduction edge less the substrate's.", "work_of_separation_J_per_m2": "The energy to part the interface into two relaxed slabs, with the film still strained.", "shortest_distance_across_A": "The shortest distance between an atom of the substrate and one of the film.", "interface_dipole_eV": "How far joining raises the film's levels against the substrate's, from where a common vacuum level puts them."}, "search": ["the learned potential PET-MAD, with D3's dispersion, relaxed 32 placings of 2 pairs of endings, and has a work of separation of 1.57 J/m² for this one", "BaTiO₃ ends, before relaxing and in one cell of its face, in TiO₂, BaO at 2.0 Å", "Ba₂PdF₆ ends, before relaxing and in one cell of its face, in F₂, Ba₂ at 1.5 Å, F₄ at 2.9 Å (the cut goes through a plane of F₄, and leaves it partly filled, with F₂)"], "other_endings": ["in the same DFT with BaTiO₃ ending in BaO, TiO₂ at 2.0 Å, which ranks 1.02 J/m² behind: valence offset −2.15 eV, conduction offset −1.64 eV, dipole +0.63 eV and work of separation 0.54 J/m², with a bare ionisation energy of 3.91 eV for BaTiO₃ and F–Ba nearest across (its joined cell's furthest atom, of F, moved 2.10 Å; less sure, for a field in a slab, a rearranged joined cell and a rearranged bare slab)"], "bonding": "shortest distance across 1.94 Å (F–Ti, the film's atom first); contacts within 1.17 times their covalent radii and 0.7 Å of both atoms' shortest: F–Ti 5.0 per nm² at 1.94–1.96 Å, Ba–O 14.9 per nm² at 2.84–3.27 Å", "structure": {"cell_A": [[-8.016, 4.013, 0.0], [-4.035, -8.027, 0.0], [0.0, 0.0, 57.6]], "symbols": "Ba O Ti O O Ba O Ti O O Ba O Ti O O Ba O Ti O O Ba O Ti O O Ba O Ti O O Ba O Ti O O Ba O Ti O O Ba O Ti O O Ba O Ti O O Ba O Ti O O Ba O Ti O O Ba O Ti O O Ba O Ti O O Ba O Ti O O Ba O Ti O O Ba O Ti O O Ba O Ti O O Ba O Ti O O Ba O Ti O O Ba O Ti O O Ba O Ti O O Ba O Ti O O Ba O Ti O O Ba O Ti O O F F Ba Ba F F F F Pd Pd F F F F Ba Ba F F F F Ba Ba F F F F Pd Pd F F F F Ba Ba F F F F Ba Ba F F F F Pd Pd F F F F Ba Ba F F F F Ba Ba F F F F Pd Pd F F F F Ba Ba F F F F Ba Ba F F F F Pd Pd F F F F Ba Ba F F F F Ba Ba F F F F Pd Pd F F F F Ba Ba F F", "substrate_atoms": 125, "positions_from_the_learned_potential_A": [[-8.03, -4.02, 7.15], [-5.97, -1.95, 7.11], [-6.05, -2.04, 9.0], [-5.99, -3.95, 9.01], [-7.97, -1.97, 9.01], [-8.03, -4.01, 11.05], [-5.97, -1.95, 11.04], [-6.07, -2.05, 13.01], [-5.98, -3.93, 13.01], [-7.95, -1.96, 13.01], [-8.03, -4.01, 15.0], [-5.97, -1.95, 15.0], [-6.07, -2.05, 16.98], [-5.98, -3.93, 16.98], [-7.95, -1.96, 16.98], [-8.03, -4.01, 18.97], [-5.97, -1.95, 18.97], [-6.09, -2.06, 20.9], [-5.97, -3.91, 20.94], [-7.93, -1.95, 20.95], [-8.03, -4.03, 22.98], [-5.95, -1.96, 22.92], [-6.07, -1.98, 24.75], [-5.91, -3.77, 25.12], [-7.89, -1.95, 24.91], [-8.02, -0.0, 7.15], [-5.96, 2.06, 7.11], [-6.04, 1.97, 9.0], [-5.98, 0.07, 9.01], [-7.96, 2.05, 9.01], [-8.02, 0.0, 11.05], [-5.96, 2.06, 11.04], [-6.06, 1.97, 13.01], [-5.97, 0.08, 13.01], [-7.94, 2.06, 13.01], [-8.02, 0.01, 15.0], [-5.96, 2.06, 15.0], [-6.06, 1.97, 16.98], [-5.97, 0.08, 16.98], [-7.94, 2.06, 16.98], [-8.02, 0.01, 18.97], [-5.96, 2.06, 18.97], [-6.08, 1.95, 20.96], [-5.97, 0.09, 20.95], [-7.93, 2.06, 20.96], [-8.06, 0.01, 22.99], [-5.96, 2.04, 22.94], [-6.11, 1.91, 24.89], [-5.9, 0.07, 24.94], [-7.9, 2.03, 24.96], [-4.02, -4.02, 7.15], [-1.96, -1.95, 7.11], [-2.04, -2.04, 9.0], [-9.99, 0.07, 9.01], [-3.95, -1.97, 9.01], [-4.02, -4.01, 11.05], [-1.96, -1.95, 11.04], [-2.05, -2.05, 13.01], [-9.98, 0.08, 13.01], [-3.94, -1.96, 13.01], [-4.02, -4.01, 15.0], [-1.96, -1.95, 15.0], [-2.05, -2.05, 16.98], [-9.98, 0.08, 16.98], [-3.94, -1.96, 16.98], [-4.02, -4.01, 18.97], [-1.96, -1.95, 18.97], [-2.08, -2.06, 20.96], [-1.97, -3.91, 20.96], [-3.93, -1.95, 20.95], [-4.03, -4.02, 22.98], [-1.97, -1.93, 22.94], [-2.1, -2.09, 24.9], [-2.03, -3.89, 24.87], [-3.94, -1.88, 25.0], [-4.01, -0.0, 7.15], [-5.98, -5.96, 7.11], [-6.06, -6.05, 9.0], [-1.97, 0.07, 9.01], [-7.98, -5.98, 9.01], [-4.01, 0.0, 11.05], [-5.98, -5.96, 11.04], [-6.08, -6.06, 13.01], [-1.96, 0.08, 13.01], [-7.96, -5.97, 13.01], [-4.01, 0.01, 15.0], [-5.98, -5.97, 15.0], [-6.08, -6.06, 16.98], [-1.96, 0.08, 16.98], [-7.96, -5.97, 16.98], [-4.01, 0.01, 18.97], [-5.98, -5.97, 18.97], [-6.09, -6.07, 20.96], [-1.95, 0.1, 20.96], [-7.94, -5.97, 20.96], [-3.99, 0.03, 22.98], [-5.95, -5.92, 22.94], [-6.07, -6.11, 24.92], [-1.97, 0.13, 24.93], [-7.89, -5.92, 24.92], [-8.01, 4.01, 7.15], [-9.98, -1.95, 7.11], [-10.07, -2.04, 9.0], [-10.0, -3.95, 9.01], [-3.96, -5.98, 9.01], [-12.04, -4.01, 11.05], [-9.98, -1.95, 11.04], [-10.08, -2.05, 13.01], [-10.0, -3.93, 13.01], [-3.95, -5.97, 13.01], [-12.05, -4.01, 15.0], [-9.98, -1.95, 15.0], [-10.08, -2.05, 16.98], [-10.0, -3.93, 16.98], [-3.95, -5.97, 16.98], [-12.05, -4.01, 18.97], [-9.98, -1.95, 18.97], [-10.1, -2.07, 20.96], [-9.99, -3.93, 20.96], [-3.93, -5.97, 20.95], [-8.02, 4.0, 23.02], [-9.97, -1.95, 22.92], [-10.1, -2.1, 24.88], [-9.95, -3.91, 24.9], [-3.91, -5.93, 24.92], [-2.25, -1.09, 50.49], [-4.06, -4.7, 50.49], [-10.18, -1.89, 49.34], [-6.17, -3.89, 49.34], [-1.77, -0.13, 48.03], [-10.48, -4.25, 48.07], [-4.54, -5.64, 48.03], [-7.89, -5.54, 48.07], [-5.17, -6.9, 46.65], [-3.16, -2.89, 46.69], [-4.55, -5.64, 45.28], [-7.92, -5.53, 45.29], [-1.77, -0.13, 45.28], [-10.45, -4.26, 45.29], [-10.18, -1.88, 44.03], [-6.17, -3.89, 44.03], [-11.24, -3.9, 42.56], [-4.12, -4.88, 42.56], [-7.13, -5.88, 42.56], [-2.2, -0.89, 42.56], [-5.18, -6.9, 41.09], [-3.16, -2.89, 41.09], [-10.81, -3.15, 39.83], [-1.41, -1.25, 39.84], [-3.53, 1.38, 39.84], [-4.91, -4.53, 39.83], [-10.18, -1.88, 38.45], [-6.17, -3.89, 38.45], [-3.53, 1.38, 37.06], [-4.91, -4.52, 37.06], [-10.8, -3.14, 37.05], [-1.41, -1.25, 37.06], [-5.18, -6.9, 35.81], [-3.16, -2.88, 35.8], [-2.2, -0.89, 34.34], [-7.13, -5.88, 34.34], [-4.12, -4.88, 34.34], [-11.24, -3.9, 34.33], [-10.18, -1.88, 32.86], [-6.17, -3.89, 32.87], [-1.92, -0.39, 31.48], [-10.47, -4.2, 31.58], [-4.73, -5.93, 31.93], [-8.05, -5.56, 31.75], [-5.17, -7.0, 30.34], [-3.23, -2.79, 30.29], [-4.35, -5.59, 29.28], [-7.98, -5.81, 28.97], [-1.56, -0.09, 28.76], [-10.25, -4.17, 28.8], [-3.82, 0.08, 27.36], [-8.11, -3.86, 27.13], [-6.03, -5.83, 26.86], [-2.03, -1.96, 26.83], [-8.28, -3.09, 50.49], [-6.06, 1.32, 50.49], [-4.15, 0.12, 49.34], [-8.16, 2.13, 49.34], [-7.8, -2.14, 48.03], [-4.45, -2.24, 48.07], [-6.53, 0.38, 48.03], [-1.86, -3.54, 48.07], [-7.16, -0.88, 46.65], [-9.18, -4.89, 46.69], [-6.54, 0.38, 45.28], [-1.9, -3.52, 45.29], [-7.79, -2.13, 45.28], [-4.42, -2.25, 45.29], [-4.16, 0.12, 44.03], [-8.16, 2.13, 44.03], [-5.22, -1.9, 42.56], [-6.11, 1.14, 42.56], [-9.12, 0.14, 42.56], [-8.23, -2.9, 42.56], [-7.17, -0.88, 41.09], [-9.19, -4.89, 41.09], [-4.79, -1.14, 39.83], [-7.43, -3.26, 39.84], [-9.56, -0.63, 39.84], [-6.9, 1.49, 39.83], [-4.16, 0.12, 38.45], [-8.16, 2.13, 38.45], [-9.55, -0.62, 37.06], [-6.9, 1.5, 37.06], [-4.78, -1.13, 37.05], [-7.43, -3.26, 37.06], [-7.17, -0.88, 35.81], [-9.19, -4.89, 35.8], [-8.23, -2.9, 34.34], [-9.12, 0.14, 34.34], [-6.11, 1.14, 34.34], [-5.22, -1.9, 34.33], [-4.16, 0.12, 32.86], [-8.16, 2.13, 32.87], [-7.7, -1.88, 31.67], [-4.63, -2.06, 31.48], [-7.16, 0.74, 30.71], [-2.24, -3.41, 31.86], [-7.07, -1.12, 29.96], [-9.18, -4.93, 30.28], [-6.45, -0.34, 28.22], [-1.89, -3.62, 29.09], [-6.96, -2.93, 29.22], [-4.21, -2.12, 28.69], [-3.82, -4.28, 27.24], [-7.91, 1.92, 28.31], [-5.75, 2.06, 26.81], [-9.84, -1.88, 26.8]], "relaxed_positions_A": [[-8.03, -4.02, 7.15], [-5.97, -1.95, 7.11], [-6.05, -2.04, 9.0], [-5.99, -3.95, 9.01], [-7.97, -1.97, 9.01], [-8.03, -4.01, 11.05], [-5.97, -1.95, 11.04], [-6.07, -2.05, 13.01], [-5.98, -3.93, 13.01], [-7.95, -1.96, 13.01], [-8.03, -4.01, 15.0], [-5.97, -1.95, 15.0], [-6.07, -2.05, 16.98], [-5.98, -3.93, 16.98], [-7.95, -1.96, 16.98], [-8.03, -4.01, 18.97], [-5.97, -1.95, 18.97], [-6.08, -2.06, 20.9], [-5.97, -3.91, 20.94], [-7.93, -1.95, 20.95], [-8.03, -4.03, 22.98], [-5.95, -1.96, 22.93], [-6.07, -1.97, 24.76], [-5.9, -3.77, 25.13], [-7.89, -1.95, 24.91], [-8.02, -0.0, 7.15], [-5.96, 2.06, 7.11], [-6.04, 1.97, 9.0], [-5.98, 0.07, 9.01], [-7.96, 2.05, 9.01], [-8.02, 0.0, 11.05], [-5.96, 2.06, 11.04], [-6.06, 1.97, 13.01], [-5.97, 0.08, 13.01], [-7.94, 2.06, 13.01], [-8.02, 0.01, 15.0], [-5.96, 2.06, 15.0], [-6.06, 1.97, 16.98], [-5.97, 0.08, 16.98], [-7.94, 2.06, 16.98], [-8.02, 0.01, 18.97], [-5.96, 2.06, 18.97], [-6.08, 1.95, 20.95], [-5.97, 0.09, 20.95], [-7.93, 2.06, 20.96], [-8.06, 0.01, 22.99], [-5.96, 2.04, 22.95], [-6.11, 1.92, 24.89], [-5.9, 0.07, 24.95], [-7.91, 2.03, 24.96], [-4.02, -4.02, 7.15], [-1.96, -1.95, 7.11], [-2.04, -2.04, 9.0], [-9.99, 0.07, 9.01], [-3.95, -1.97, 9.01], [-4.02, -4.01, 11.05], [-1.96, -1.95, 11.04], [-2.05, -2.05, 13.01], [-9.98, 0.08, 13.01], [-3.94, -1.96, 13.01], [-4.02, -4.01, 15.0], [-1.96, -1.95, 15.0], [-2.05, -2.05, 16.98], [-9.98, 0.08, 16.98], [-3.94, -1.96, 16.98], [-4.02, -4.01, 18.97], [-1.96, -1.95, 18.97], [-2.07, -2.06, 20.95], [-1.97, -3.91, 20.96], [-3.93, -1.95, 20.95], [-4.03, -4.01, 22.98], [-1.97, -1.93, 22.95], [-2.1, -2.09, 24.89], [-2.03, -3.89, 24.88], [-3.94, -1.88, 25.0], [-4.01, -0.0, 7.15], [-5.98, -5.96, 7.11], [-6.06, -6.05, 9.0], [-1.97, 0.07, 9.01], [-7.98, -5.98, 9.01], [-4.01, 0.0, 11.05], [-5.98, -5.96, 11.04], [-6.08, -6.06, 13.01], [-1.96, 0.08, 13.01], [-7.96, -5.97, 13.01], [-4.01, 0.01, 15.0], [-5.98, -5.97, 15.0], [-6.08, -6.06, 16.98], [-1.96, 0.08, 16.98], [-7.96, -5.97, 16.98], [-4.01, 0.01, 18.97], [-5.98, -5.97, 18.97], [-6.08, -6.07, 20.96], [-1.95, 0.1, 20.96], [-7.95, -5.97, 20.96], [-3.99, 0.03, 22.97], [-5.96, -5.92, 22.94], [-6.07, -6.1, 24.91], [-1.98, 0.13, 24.93], [-7.89, -5.92, 24.92], [-8.01, 4.01, 7.15], [-9.98, -1.95, 7.11], [-10.07, -2.04, 9.0], [-10.0, -3.95, 9.01], [-3.96, -5.98, 9.01], [-12.04, -4.01, 11.05], [-9.98, -1.95, 11.04], [-10.08, -2.05, 13.01], [-10.0, -3.93, 13.01], [-3.95, -5.97, 13.01], [-12.05, -4.01, 15.0], [-9.98, -1.95, 15.0], [-10.08, -2.05, 16.98], [-10.0, -3.93, 16.98], [-3.95, -5.97, 16.98], [-12.05, -4.01, 18.97], [-9.98, -1.95, 18.97], [-10.1, -2.07, 20.96], [-9.99, -3.93, 20.96], [-3.94, -5.97, 20.95], [-8.02, 4.01, 23.02], [-9.97, -1.95, 22.92], [-10.1, -2.1, 24.88], [-9.95, -3.91, 24.9], [-3.91, -5.93, 24.92], [-2.25, -1.09, 50.44], [-4.06, -4.7, 50.44], [-10.17, -1.89, 49.29], [-6.17, -3.89, 49.29], [-1.77, -0.13, 47.97], [-10.48, -4.25, 48.02], [-4.54, -5.65, 47.98], [-7.89, -5.55, 48.02], [-5.17, -6.9, 46.6], [-3.16, -2.89, 46.64], [-4.55, -5.64, 45.23], [-7.92, -5.53, 45.24], [-1.76, -0.13, 45.23], [-10.44, -4.26, 45.24], [-10.18, -1.88, 43.98], [-6.17, -3.89, 43.98], [-11.24, -3.91, 42.51], [-4.12, -4.88, 42.51], [-7.13, -5.88, 42.51], [-2.2, -0.9, 42.51], [-5.17, -6.9, 41.04], [-3.16, -2.89, 41.04], [-10.81, -3.15, 39.78], [-1.4, -1.25, 39.79], [-3.53, 1.38, 39.79], [-4.91, -4.53, 39.78], [-10.18, -1.88, 38.4], [-6.17, -3.89, 38.4], [-3.53, 1.38, 37.01], [-4.91, -4.53, 37.01], [-10.8, -3.14, 37.0], [-1.41, -1.25, 37.01], [-5.18, -6.9, 35.76], [-3.16, -2.89, 35.75], [-2.2, -0.9, 34.29], [-7.13, -5.88, 34.28], [-4.12, -4.88, 34.29], [-11.24, -3.9, 34.28], [-10.18, -1.89, 32.81], [-6.17, -3.89, 32.82], [-1.92, -0.41, 31.45], [-10.45, -4.22, 31.57], [-4.75, -5.98, 31.95], [-8.04, -5.55, 31.74], [-5.16, -7.01, 30.33], [-3.24, -2.8, 30.27], [-4.34, -5.59, 29.29], [-7.98, -5.81, 28.96], [-1.55, -0.08, 28.73], [-10.26, -4.2, 28.8], [-3.82, 0.09, 27.33], [-8.11, -3.87, 27.11], [-6.04, -5.83, 26.85], [-2.04, -1.96, 26.83], [-8.27, -3.1, 50.44], [-6.05, 1.32, 50.44], [-4.15, 0.12, 49.29], [-8.16, 2.13, 49.29], [-7.79, -2.14, 47.97], [-4.45, -2.24, 48.02], [-6.53, 0.37, 47.98], [-1.86, -3.54, 48.02], [-7.16, -0.88, 46.6], [-9.18, -4.9, 46.64], [-6.54, 0.38, 45.23], [-1.89, -3.52, 45.24], [-7.79, -2.14, 45.23], [-4.42, -2.25, 45.24], [-4.15, 0.12, 43.98], [-8.16, 2.13, 43.98], [-5.21, -1.9, 42.51], [-6.11, 1.14, 42.51], [-9.12, 0.14, 42.51], [-8.23, -2.9, 42.51], [-7.17, -0.88, 41.04], [-9.18, -4.9, 41.04], [-4.78, -1.14, 39.78], [-7.43, -3.26, 39.79], [-9.55, -0.63, 39.79], [-6.9, 1.49, 39.78], [-4.15, 0.12, 38.4], [-8.16, 2.13, 38.4], [-9.55, -0.62, 37.01], [-6.9, 1.49, 37.01], [-4.78, -1.13, 37.0], [-7.43, -3.26, 37.01], [-7.17, -0.88, 35.76], [-9.18, -4.89, 35.75], [-8.23, -2.9, 34.29], [-9.12, 0.14, 34.28], [-6.11, 1.14, 34.29], [-5.21, -1.9, 34.28], [-4.15, 0.12, 32.81], [-8.16, 2.13, 32.82], [-7.67, -1.84, 31.69], [-4.63, -2.07, 31.46], [-7.13, 0.76, 30.7], [-2.24, -3.41, 31.85], [-7.04, -1.1, 29.96], [-9.17, -4.94, 30.26], [-6.42, -0.34, 28.23], [-1.9, -3.62, 29.08], [-6.96, -2.91, 29.22], [-4.21, -2.12, 28.68], [-3.83, -4.28, 27.22], [-7.92, 1.9, 28.27], [-5.74, 2.06, 26.81], [-9.86, -1.89, 26.79]], "largest_force_eV_per_A": 0.052}, "notes_on_the_results": {"warnings": ["Ba₂PdF₆'s bare levels, and so the dipole, are those of its partly filled plane, and may be far from a real surface's. So may the line-up, where the crystals hardly bond.", "The joined cell has rearranged, moving an atom of Ba in Ba₂PdF₆ by 2.3 Å, and another search could end elsewhere.", "Alone, the slab of Ba₂PdF₆ has rearranged, moving an atom of F by 2.1 Å. Its bare levels are that slab's, and the work is measured against it."]}, "run_times": ["structure search with the learned potential PET-MAD and D3 (233 atoms): 667 s on 16 vCPUs (Intel Xeon).", "r²SCAN+rVV10 potentials and edges of a bulk crystal in our DFT code, 2 runs (5 to 18 atoms): 8 to 17 s each on 16 vCPUs (AMD EPYC, Intel Xeon).", "HSE06 band edges of a bulk crystal in our DFT code, 2 runs (5 to 18 atoms): 13 to 19 s each on 16 vCPUs (AMD EPYC, Intel Xeon).", "r²SCAN+rVV10 relaxation of a slab in our DFT code, 5 runs (108 to 233 atoms): 109 to 1,412 s each on 16 vCPUs (AMD EPYC).", "r²SCAN+rVV10 single point of a slab in our DFT code, 2 runs (233 atoms): 454 to 797 s each on 60 vCPUs (AMD EPYC, Intel Xeon).", "r²SCAN+rVV10 single point of a slab in our DFT code, 3 runs (108 to 125 atoms): 128 to 178 s each on 16 vCPUs (AMD EPYC)."]}